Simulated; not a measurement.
{"formula": "Zr2MnIr3", "space_group": "R-3m", "property": "altermagnetism and spin splitting", "method": {"name": "r²SCAN", "program": "dft", "known_error": "Its classing of a given order agreed with a second analysis for all 137 antiferromagnets in our tests, so it is as sure as the calculated order and structure."}, "notes": ["The values leave out spin–orbit coupling.", "The remaining notes are on the crystal's structure and ground state.", "r²SCAN can give a metal moments that are too large, or that the real one lacks, and can choose the wrong order."], "structure": {"cell": {"a": 5.335, "c": 12.042}, "sites": [["Zr", "6c", 0, 0, 0.3726], ["Mn", "3a", 0, 0, 0], ["Ir", "9d", 0.5, 0, 0.5]], "relaxed_in": "r²SCAN", "starting_structure": "a guess, made by putting other elements into another crystal's structure, and relaxing or resizing it with learned potentials"}, "values": {"is_altermagnet": false, "largest_spin_moment_within_a_sphere_μB": 3.21}, "ground_state": {"method": "r²SCAN", "program": "dft", "energy_above_hull_meV_per_atom": 46, "magnetic_order": "antiferromagnetic"}, "notes_on_the_results": {"notes": ["In the calculated order, spins are opposed in 1/3 of the Mn–Mn pairs at 5.06 Å and in 2/3 at 5.33 Å. The real crystal's pattern can be another.", "It isn't an altermagnet, since a translation takes one spin's atoms to the other's, which makes the two spins' bands the same at every k-point. None of the orders that were searched is one."]}}